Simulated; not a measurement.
{"property": "ideal shear strength", "host": "Y2O3", "host_structure": "bixbyite-type", "load": "shear on (0 1 1) along [1 1 -1]", "series": ["Ideal strengths of bixbyite-type Y2O3", "The ideal strength of bixbyite-type crystals in shear on (0 1 1) along [1 1 -1]"], "definition": "The crystal's (0 1 1) planes, whose normal is z, are sheared evenly towards [1 1 -1], which is x, with its atoms and the other five stresses relaxed. The ideal strength is the first peak of the true stress against the engineering strain, along a path that keeps the cell's periodicity and the symmetry that the load leaves. It is an upper bound for a crystal with no defects, and real ones usually fail far below it.", "method": "r²SCAN, PBEsol and RPBE each relaxed the crystal and followed its own path, in VASP 6.6.1 (a patched build), in a cell of 40 atoms with 32 k-points and Gaussian smearing of 0.07 eV. All values are from plane waves to 600 eV and the PAW datasets Y_sv and O_GW_new. Stresses were corrected for the basis's Pulay stress. An optimiser of ours relaxed whatever the load's symmetry leaves free, until what was left should change the stress by about 1% or 0.02 GPa, though a point, even the peak, can be some 6% high where the crystal is about to give way. The highest point was then nudged, within that symmetry, and relaxed again more tightly. A fall of under 2% or 0.03 GPa isn't counted as a peak. The peak is the highest calculated point, so its strain can be off by half a step, and its stress can be about 2% low. HSE06 is a single point at r²SCAN's peak, on 4 k-points. Its stress is the slope of its energy along that path, with r²SCAN's change to the finer mesh added, so it only estimates its own peak. The runs had no spin. Gaps are those on the k-mesh. There is no spin–orbit coupling, zero-point motion or temperature.", "known_errors": "On the cases calculated so far, the main method missed its check against published measurements, most of them taken from abstracts or at second hand: a crystal's lowest limit in shear differed from the stress at an indenter's first pop-in by 38% (1.9 GPa) at the median of 22 crystals, and was the higher in 12, and the order was right in 83% of the pairs whose measurements differ by over 30%. In a sample of cases, a finer k-mesh with less smearing moved most peaks by under 1%, but several metals' by up to 7%. Where a curve pauses, the mesh can also decide whether that pause counts as the first peak, and so change the value severalfold. Single points in a second code, our DFT code, on the same structures gave most peak stresses within 2%, and all over 1 GPa within 6%. Where PBEsol's peak was estimated in the same way as HSE06's, as a test, it missed that functional's own by 1% at the median, but by over 10% in a few cases.", "peak_stress_GPa": {"r2SCAN": 12.2, "PBEsol": 11.9, "RPBE": 11.0, "HSE06": 12.6}, "agreement": "The methods span 1.6 GPa, or 13% of their mean size.", "strain_at_the_peak_percent": {"r2SCAN": 25.9, "PBEsol": 25.6, "RPBE": 24.5}, "how_the_path_ends": {"r2SCAN, PBEsol and RPBE": "The stress passes through a smooth peak."}, "earlier_instability": "Whether a distortion that the path forbids sets in earlier wasn't tested.", "peak_stress_over_modulus_under_this_load_r2SCAN": 0.201, "unstrained_crystal": {"space_group": "Ia-3 (206)", "conventional_cell_to_which_the_indices_refer": {"r2SCAN": {"a_ang": 10.613}, "PBEsol": {"a_ang": 10.544}, "RPBE": {"a_ang": 10.743}}, "modulus_under_this_load_from_the_elastic_constants_r2SCAN_GPa": 61, "the_same_from_a_parabola_through_the_path's_first_three_points_r2SCAN_GPa": 61, "structure_r2SCAN": {"cell_ang": [[-3.064, 4.333, 7.504], [-3.064, -8.665, 0.0], [9.191, 0.0, 0.0]], "atoms_ang": ["Y 1.532 -2.166 3.752", "Y -1.532 2.166 3.752", "Y 4.596 0.000 0.000", "Y -1.532 -4.333 0.000", "Y 1.332 -5.134 1.876", "Y -4.396 -3.532 5.628", "Y 4.396 -0.141 3.508", "Y 4.795 -6.358 0.244", "Y -1.332 -0.942 5.384", "Y 4.396 3.109 5.873", "Y 1.731 0.801 5.628", "Y 7.460 -0.801 1.876", "Y -1.332 -4.192 3.997", "Y -1.731 2.025 7.260", "Y 4.396 -3.391 2.120", "Y -1.332 -7.441 1.632", "O 0.996 -4.375 3.990", "O 3.539 -5.416 5.465", "O -2.200 -2.976 5.792", "O -2.335 -0.231 7.267", "O 3.793 -2.257 4.071", "O 3.927 -2.162 7.185", "O 3.539 -5.557 1.958", "O 0.996 -7.355 1.794", "O 0.863 -1.362 5.784", "O 0.729 -4.011 7.423", "O 4.060 0.899 5.473", "O 6.603 0.142 3.834", "O 2.067 0.042 3.515", "O -0.475 1.084 2.040", "O 5.264 -1.357 1.712", "O 5.398 -4.101 0.238", "O -0.729 -2.076 3.433", "O -0.863 -2.171 0.319", "O -0.475 1.225 5.546", "O 2.067 3.023 5.711", "O 2.200 -2.971 1.721", "O 2.335 -0.321 0.081", "O -0.996 -5.231 2.031", "O -3.539 -4.475 3.671"]}}, "path_r2SCAN": {"columns": ["strain_percent", "stress_GPa", "energy_meV_per_atom", "volume_change_percent", "strain_along_z_percent", "the_Y–O_bond_that_stretches_most_ang", "gap_eV"], "rows": ["0.0 | 0.0 | 0.0 | 0.0 | 0.0 | 2.336 | 4.66", "1.4 | 0.85 | 0.6 | 0.0 | 0.0 | 2.341 | 4.65", "3.5 | 2.11 | 3.5 | 0.0 | -0.1 | 2.351 | 4.63", "7.0 | 4.18 | 13.8 | -0.1 | -0.2 | 2.371 | 4.56", "10.5 | 6.15 | 30.7 | -0.3 | -0.5 | 2.396 | 4.47", "14.0 | 7.99 | 54.1 | -0.6 | -0.9 | 2.429 | 4.37", "17.5 | 9.61 | 83.6 | -0.9 | -1.4 | 2.474 | 4.26", "21.0 | 11.0 | 118.5 | -1.4 | -1.9 | 2.54 | 4.16", "24.5 | 12.0 | 158.4 | -2.0 | -2.5 | 2.655 | 4.06", "25.9 | 12.2 | 175.4 | -2.1 | -2.6 | 2.762 | 4.02", "28.0 | 11.8 | 201.6 | -2.2 | -2.4 | 3.022 | 3.97"]}, "path_PBEsol_strain_percent_and_stress_GPa": "0.0 0.0; 1.4 0.82; 3.5 2.06; 7.0 4.08; 10.5 6.01; 14.0 7.81; 17.5 9.44; 21.0 10.8; 24.5 11.7; 25.6 11.9; 28.0 11.5", "path_RPBE_strain_percent_and_stress_GPa": "0.0 0.0; 1.4 0.79; 3.5 1.98; 7.0 3.92; 10.5 5.78; 14.0 7.52; 17.5 9.05; 21.0 10.3; 22.8 10.7; 24.5 11.0; 26.2 10.9; 28.0 10.2", "at_the_highest_stress_r2SCAN": {"space_group": "P-1 (2)", "stresses_xx_yy_zz_yz_xz_xy_GPa_tension_positive": [-0.01, -0.01, -0.01, 0.0, 12.2, 0.0], "bonds_in_the_cell_with_their_lengths_unstrained_and_here_ang": ["2 Y–O: 2.34 to 2.76", "2 Y–O: 2.28 to 2.61", "2 Y–O: 2.34 to 2.59", "4 Y–O: 2.28 to 2.47", "2 Y–O: 2.27 to 2.40", "2 Y–O: 2.27 to 2.39", "2 Y–O: 2.25 to 2.36", "30 more sets", "2 Y–O: 2.28 to 2.18", "2 Y–O: 2.25 to 2.15", "2 Y–O: 2.28 to 2.16"], "structure": {"cell_ang": [[-1.436, 4.856, 7.311], [-2.32, -8.813, 0.0], [9.079, 0.0, 0.0]], "atoms_ang": ["Y 2.662 -1.978 3.656", "Y -0.718 2.428 3.656", "Y 4.539 0.000 0.000", "Y -1.160 -4.406 0.000", "Y 2.274 -5.113 1.690", "Y -2.680 -3.161 5.485", "Y 5.274 0.130 3.396", "Y 5.255 -6.495 0.244", "Y 0.115 -0.631 5.186", "Y 5.584 3.551 5.561", "Y 3.049 1.156 5.621", "Y 8.004 -0.796 1.826", "Y 0.049 -4.086 3.915", "Y 0.068 2.539 7.067", "Y 5.208 -3.325 2.125", "Y -0.261 -7.507 1.750", "O 2.327 -4.192 3.796", "O 5.472 -5.172 5.430", "O -0.437 -2.753 5.648", "O -0.357 0.291 7.110", "O 4.831 -2.102 4.119", "O 5.975 -1.614 6.922", "O 4.464 -5.627 2.241", "O 2.125 -7.332 1.592", "O 2.263 -1.016 5.898", "O 3.137 -3.672 7.060", "O 5.292 1.411 5.191", "O 7.481 0.133 3.911", "O 2.996 0.235 3.515", "O -0.149 1.216 1.881", "O 5.760 -1.203 1.663", "O 5.680 -4.247 0.201", "O 0.492 -1.855 3.192", "O -0.652 -2.342 0.389", "O 0.859 1.670 5.070", "O 3.198 3.375 5.719", "O 3.060 -2.940 1.413", "O 2.186 -0.285 0.251", "O 0.031 -5.367 2.120", "O -2.157 -4.089 3.400"]}}, "gaps_there_on_HSE06's_mesh_eV": {"HSE06": 4.95, "r2SCAN": 4.02}, "run_times": ["r²SCAN relaxation of the crystal, in VASP (40 atoms): 1,573 s on 32 vCPUs (AMD EPYC).", "r²SCAN relaxations along the path, in VASP, 8 runs (40 atoms): 1,410 to 10,217 s each on 32 vCPUs (AMD EPYC).", "HSE06 single point at the peak, in VASP (40 atoms): 1,813 s on 32 vCPUs (Intel Xeon).", "r²SCAN single point at the peak, in VASP (40 atoms): 137 s on 32 vCPUs (AMD EPYC).", "r²SCAN phonons and stiffness of the unstrained crystal, in VASP (40 atoms): 10,218 s on 32 vCPUs (AMD EPYC).", "PBEsol relaxation of the crystal, in VASP (40 atoms): 636 s on 32 vCPUs (AMD EPYC).", "PBEsol relaxations along the path, in VASP, 6 runs (40 atoms): 1,358 to 5,283 s each on 32 vCPUs (AMD EPYC).", "RPBE relaxation of the crystal, in VASP (40 atoms): 448 s on 32 vCPUs (Intel Xeon).", "RPBE relaxations along the path, in VASP, 6 runs (40 atoms): 1,320 to 3,312 s each on 32 vCPUs (AMD EPYC)."]}